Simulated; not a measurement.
{"material": "P6₃mc BeO(11-20) on F-43m BAs(110)", "family": "junctions of semiconductors and insulators", "design": {"substrate": "BAs", "film": "BeO", "fit": 1}, "method": "One abrupt interface between two stoichiometric slabs in vacuum, at 0 K, with the film strained to the substrate. Indices are on the axes of each space group's standard setting. Each crystal was relaxed beforehand in r²SCAN+rVV10 in VASP. The learned potential PET-MAD ranked its faces and endings, and with D3 chose the arrangement, and but for magnetic metals and some other magnets set the film's thinning and inner displacements and each slab's far face, which DFT holds as they are. r²SCAN+rVV10 in our DFT code (PAW, 480 eV, dipole correction) relaxed up to 6 Å on each side of the interface, and the same atoms of each slab alone, for up to three pairs of endings. The values are those of the pair with the highest work of separation less the cost of its two cuts, which is the potential's less what the bare slabs gain in DFT. Band edges are those of the unstrained bulk crystals in HSE06, plus any spin–orbit shift from r²SCAN in VASP, lined up by the atoms' potentials in each slab's middle, and followed to the interface along any field there.", "check_against_measurements": {"summary": "The valence offsets were compared with published measurements on 103 pairs, whatever face was measured, and the conduction offsets on 40, many of them derived from measured gaps. They were 0.91 and 0.93 eV off (root mean square). Half of the valence offsets were within 0.38 eV, but 19 missed by over 1 eV, and the worst by 3.9 eV. Sorted afterwards, those with a face that is said to be made neutral by a partly filled plane, or with a warning of a field, did no better than predicting no change, and those with a gap of over 6 eV were about 1.2 eV off. The work and the dipole are unchecked. About a fifth of the library was added after this comparison: most of its magnets, ordered alloys and semimetals, every crystal of over 24 atoms, and those with Pr, Nd or a noble gas.", "properties": {"valence offset": {"bar": "missed, with a mean error in a change of 0.92 eV, against a bar of 0.35 and 1.76 for predicting no change", "least_change_taken_as_resolved": "0.95 eV"}, "conduction offset": {"bar": "missed, with a mean error in a change of 0.70 eV, against a bar of 0.35 and 1.42 for predicting no change", "least_change_taken_as_resolved": "0.95 eV"}}}, "known_limit": "Our DFT code often warns that a k-mesh, which is shifted off Γ, lacks the crystal's symmetry. For 107 bulk crystals with that warning, the HSE06 gaps were within 0.1 eV of VASP's. Its effect on the slabs is untested.", "warnings": ["Nothing tests how far the two crystals would react in time, or whether this interface could be grown. Other faces, endings or oxygen contents can give very different values."], "substrate": {"formula": "BAs", "space_group": "F-43m", "lattice_lengths_A": [4.78, 4.78, 4.78], "face": "(110)", "cells_in_the_ending": 1, "outer_planes_before_relaxing": "BAs, BAs at 1.7 Å", "on_the_relaxed_bare_face": "each element's outermost atom lies at a depth of 0.0 Å for As and 0.5 Å for B", "hse06_gap_eV": 1.75, "r2scan_rvv10_gap_without_spin_orbit_coupling_eV": 1.34, "spin_orbit_coupling_included": true, "bare_ionisation_energy_eV": 5.45, "bare_electron_affinity_eV": 3.69}, "film": {"formula": "BeO", "space_group": "P6_3mc", "lattice_lengths_A": [2.689, 2.689, 4.366], "face": "(11-20)", "cells_in_the_ending": 1, "outer_planes_before_relaxing": "Be₂O₂, Be₂O₂ at 1.3 Å, Be₂O₂ at 2.7 Å", "on_the_relaxed_bare_face": "each element's outermost atom lies at a depth of 0.0 Å for O and 0.2 Å for Be", "note": "The lattice lengths are the unstrained crystal's, and the bare levels the strained film's.", "hse06_gap_eV": 9.59, "r2scan_rvv10_gap_without_spin_orbit_coupling_eV": 8.51, "spin_orbit_coupling_included": false, "bare_ionisation_energy_eV": 8.64, "bare_electron_affinity_eV": -0.96}, "fit": "3 cells of BeO(11-20) on 4 of BAs(110), with [1-100] along [001], in 64.6 Å² and 256 atoms; the film is strained by +3.2% and +2.6% in the plane and −1.0% along its normal", "values": {"valence_offset_eV": -4.47, "conduction_offset_eV": 3.37, "work_of_separation_J_per_m2": 0.25, "shortest_distance_across_A": 1.55, "interface_dipole_eV": -1.28, "alignment": "straddling (type I), with the lower conduction edge in BAs and the higher valence edge in BAs"}, "standard_errors": {}, "definitions": {"valence_offset_eV": "The film's valence edge less the substrate's.", "conduction_offset_eV": "The film's conduction edge less the substrate's.", "work_of_separation_J_per_m2": "The energy to part the interface into two relaxed slabs, with the film still strained.", "shortest_distance_across_A": "The shortest distance between an atom of the substrate and one of the film.", "interface_dipole_eV": "How far joining raises the film's levels against the substrate's, from where a common vacuum level puts them."}, "search": ["the learned potential PET-MAD, with D3's dispersion, relaxed 32 placings, and has a work of separation of 0.57 J/m² for this one", "BAs ends, before relaxing and in one cell of its face, in BAs, BAs at 1.7 Å", "BeO ends, before relaxing and in one cell of its face, in Be₂O₂, Be₂O₂ at 1.3 Å, Be₂O₂ at 2.7 Å"], "other_endings": [], "bonding": "shortest distance across 1.55 Å (O–B, the film's atom first); contacts within 1.17 times their covalent radii and 0.7 Å of both atoms' shortest: O–B 3.1 per nm² at 1.55–1.64 Å, Be–As 3.1 per nm² at 2.35–2.51 Å", "structure": {"cell_A": [[0.0, 4.78, 0.0], [-13.521, 0.0, 0.0], [0.0, 0.0, 51.84]], "symbols": "B As B As B As B As B As B As B As B As B As B As B As B As B As B As B As B As B As B As B As B As B As B As B As B As B As B As B As B As B As B As B As B As B As B As B As B As B As B As B As B As B As B As B As B As B As B As B As B As B As B As B As B As B As B As B As B As Be Be O O Be Be O O Be Be O O Be Be O O Be Be O O Be Be O O Be Be O O Be Be O O Be Be O O Be Be O O Be Be O O Be Be O O Be Be O O Be Be O O Be Be O O Be Be O O Be Be O O Be Be O O Be Be O O Be Be O O Be Be O O Be Be O O Be Be O O Be Be O O Be Be O O Be Be O O Be Be O O Be Be O O Be Be O O Be Be O O Be Be O O Be Be O O Be Be O O Be Be O O Be Be O O Be Be O O", "substrate_atoms": 112, "positions_from_the_learned_potential_A": [[-8.45, 2.12, 7.21], [-10.14, 1.12, 6.68], [-10.14, 4.78, 8.51], [-8.45, 3.61, 8.52], [-8.45, 2.38, 10.23], [-10.14, 1.19, 10.21], [-10.14, 0.0, 11.9], [-8.45, 3.59, 11.9], [-8.45, 2.39, 13.59], [-10.14, 1.2, 13.59], [-10.14, 0.0, 15.28], [-8.45, 3.59, 15.28], [-8.45, 2.39, 16.97], [-10.14, 1.2, 16.97], [-10.14, 4.78, 18.66], [-8.45, 3.59, 18.66], [-8.45, 2.39, 20.35], [-10.14, 1.2, 20.35], [-10.14, 0.0, 22.04], [-8.45, 3.59, 22.04], [-8.45, 2.39, 23.73], [-10.14, 1.2, 23.73], [-10.13, 0.03, 25.48], [-8.45, 3.6, 25.43], [-8.45, 2.48, 27.19], [-10.15, 1.27, 27.21], [-10.26, 0.04, 28.92], [-8.44, 3.82, 28.73], [-5.07, 2.12, 7.21], [-6.76, 1.12, 6.68], [-6.76, 4.78, 8.51], [-5.07, 3.61, 8.52], [-5.07, 2.38, 10.23], [-6.76, 1.19, 10.21], [-6.76, 0.0, 11.9], [-5.07, 3.59, 11.9], [-5.07, 2.39, 13.59], [-6.76, 1.2, 13.59], [-6.76, 0.0, 15.28], [-5.07, 3.59, 15.28], [-5.07, 2.39, 16.97], [-6.76, 1.2, 16.97], [-6.76, 4.78, 18.66], [-5.07, 3.59, 18.66], [-5.07, 2.39, 20.35], [-6.76, 1.2, 20.35], [-6.76, 0.0, 22.04], [-5.07, 3.59, 22.04], [-5.07, 2.39, 23.73], [-6.76, 1.2, 23.73], [-6.77, 0.02, 25.46], [-5.07, 3.58, 25.4], [-5.05, 2.38, 27.05], [-6.75, 1.26, 27.16], [-6.61, 0.09, 28.86], [-5.1, 3.49, 28.77], [-1.69, 2.12, 7.21], [-3.38, 1.12, 6.68], [-3.38, 4.78, 8.51], [-1.69, 3.61, 8.52], [-1.69, 2.38, 10.23], [-3.38, 1.19, 10.21], [-3.38, 0.0, 11.9], [-1.69, 3.59, 11.9], [-1.69, 2.39, 13.59], [-3.38, 1.2, 13.59], [-3.38, 0.0, 15.28], [-1.69, 3.59, 15.28], [-1.69, 2.39, 16.97], [-3.38, 1.2, 16.97], [-3.38, 4.78, 18.66], [-1.69, 3.59, 18.66], [-1.69, 2.39, 20.35], [-3.38, 1.2, 20.35], [-3.38, 0.0, 22.04], [-1.69, 3.59, 22.04], [-1.69, 2.39, 23.73], [-3.38, 1.2, 23.73], [-3.38, 4.75, 25.39], [-1.69, 3.56, 25.4], [-1.7, 2.32, 27.05], [-3.38, 1.15, 27.08], [-3.36, 4.42, 28.44], [-1.66, 3.38, 28.81], [-11.83, 2.12, 7.21], [-0.0, 1.12, 6.68], [-0.0, 4.78, 8.51], [-11.83, 3.61, 8.52], [-11.83, 2.38, 10.23], [-13.52, 1.19, 10.21], [0.0, 0.0, 11.9], [-11.83, 3.59, 11.9], [-11.83, 2.39, 13.59], [0.0, 1.2, 13.59], [0.0, 0.0, 15.28], [-11.83, 3.59, 15.28], [-11.83, 2.39, 16.97], [0.0, 1.2, 16.97], [0.0, 4.78, 18.66], [-11.83, 3.59, 18.66], [-11.83, 2.39, 20.35], [0.0, 1.2, 20.35], [0.0, 0.0, 22.04], [-11.83, 3.59, 22.04], [-11.83, 2.39, 23.73], [0.0, 1.2, 23.73], [-13.52, 4.75, 25.39], [-11.82, 3.59, 25.4], [-11.86, 2.38, 27.06], [-0.01, 1.17, 27.07], [-13.52, 4.47, 28.42], [-11.81, 3.5, 28.77], [-5.44, 4.19, 44.99], [-3.18, 2.97, 44.98], [-3.92, 4.31, 45.16], [-1.66, 2.84, 45.16], [-5.56, 1.97, 43.94], [-3.31, 0.4, 43.94], [-3.86, 1.97, 43.92], [-1.61, 0.4, 43.92], [-5.55, 4.37, 42.54], [-3.3, 2.78, 42.54], [-3.86, 4.36, 42.55], [-1.6, 2.78, 42.56], [-5.55, 1.98, 41.24], [-3.3, 0.39, 41.24], [-3.86, 1.97, 41.24], [-1.61, 0.4, 41.24], [-5.55, 4.37, 39.91], [-3.3, 2.78, 39.91], [-3.86, 4.36, 39.91], [-1.61, 2.79, 39.91], [-5.55, 1.98, 38.58], [-3.3, 0.39, 38.58], [-3.86, 1.97, 38.57], [-1.61, 0.4, 38.57], [-5.55, 4.37, 37.24], [-3.3, 2.78, 37.24], [-3.86, 4.36, 37.24], [-1.61, 2.79, 37.24], [-5.55, 1.98, 35.91], [-3.3, 0.39, 35.91], [-3.86, 1.97, 35.91], [-1.61, 0.4, 35.91], [-5.55, 4.36, 34.62], [-3.29, 2.77, 34.61], [-3.88, 4.35, 34.59], [-1.61, 2.79, 34.6], [-5.53, 1.96, 33.26], [-3.28, 0.38, 33.33], [-3.87, 1.95, 33.3], [-1.61, 0.4, 33.3], [-5.47, 4.24, 32.07], [-3.29, 2.72, 31.94], [-3.89, 4.29, 31.95], [-1.63, 2.82, 31.97], [-5.43, 2.03, 30.56], [-3.2, 0.5, 30.88], [-3.92, 1.82, 30.77], [-1.69, 0.48, 30.76], [-9.94, 4.19, 44.99], [-7.69, 2.97, 44.98], [-8.42, 4.31, 45.16], [-6.17, 2.84, 45.16], [-10.07, 1.97, 43.94], [-7.82, 0.4, 43.94], [-8.37, 1.97, 43.92], [-6.12, 0.4, 43.92], [-10.06, 4.37, 42.54], [-7.81, 2.78, 42.54], [-8.36, 4.36, 42.55], [-6.11, 2.78, 42.56], [-10.06, 1.98, 41.24], [-7.81, 0.39, 41.24], [-8.37, 1.97, 41.24], [-6.11, 0.4, 41.24], [-10.06, 4.37, 39.91], [-7.81, 2.78, 39.91], [-8.37, 4.36, 39.91], [-6.11, 2.79, 39.91], [-10.06, 1.98, 38.58], [-7.81, 0.39, 38.58], [-8.37, 1.97, 38.57], [-6.11, 0.4, 38.57], [-10.06, 4.37, 37.24], [-7.81, 2.78, 37.24], [-8.37, 4.36, 37.24], [-6.11, 2.79, 37.24], [-10.06, 1.98, 35.91], [-7.81, 0.39, 35.91], [-8.37, 1.97, 35.91], [-6.11, 0.4, 35.91], [-10.07, 4.37, 34.6], [-7.81, 2.78, 34.6], [-8.37, 4.36, 34.57], [-6.12, 2.79, 34.56], [-10.06, 1.99, 33.28], [-7.82, 0.4, 33.28], [-8.37, 1.98, 33.27], [-6.12, 0.39, 33.19], [-10.04, 4.33, 31.93], [-7.82, 2.79, 31.91], [-8.38, 4.36, 31.9], [-6.14, 2.8, 31.86], [-10.03, 1.94, 30.77], [-7.83, 0.57, 30.75], [-8.51, 1.92, 30.74], [-6.34, 0.67, 30.23], [-0.93, 4.19, 44.99], [-12.2, 2.97, 44.98], [-12.93, 4.31, 45.16], [-10.68, 2.84, 45.16], [-1.05, 1.97, 43.94], [-12.32, 0.4, 43.94], [-12.88, 1.97, 43.92], [-10.62, 0.4, 43.92], [-1.05, 4.37, 42.54], [-12.31, 2.78, 42.54], [-12.87, 4.36, 42.55], [-10.62, 2.78, 42.56], [-1.05, 1.98, 41.24], [-12.31, 0.39, 41.24], [-12.87, 1.97, 41.24], [-10.62, 0.4, 41.24], [-1.05, 4.37, 39.91], [-12.31, 2.78, 39.91], [-12.87, 4.36, 39.91], [-10.62, 2.79, 39.91], [-1.05, 1.98, 38.58], [-12.31, 0.39, 38.58], [-12.87, 1.97, 38.57], [-10.62, 0.4, 38.57], [-1.05, 4.37, 37.24], [-12.31, 2.78, 37.24], [-12.87, 4.36, 37.24], [-10.62, 2.79, 37.24], [-1.05, 1.98, 35.91], [-12.31, 0.39, 35.91], [-12.87, 1.97, 35.91], [-10.62, 0.4, 35.91], [-1.05, 4.37, 34.61], [-12.33, 2.77, 34.6], [-12.86, 4.36, 34.57], [-10.62, 2.79, 34.57], [-1.05, 1.98, 33.29], [-12.34, 0.39, 33.26], [-12.88, 1.96, 33.27], [-10.62, 0.41, 33.18], [-1.07, 4.38, 31.94], [-12.39, 2.75, 31.9], [-12.87, 4.33, 31.89], [-10.66, 2.82, 31.89], [-1.05, 1.92, 30.73], [-12.37, 0.48, 30.68], [-13.0, 1.86, 30.71], [-10.65, 0.53, 30.36]], "relaxed_positions_A": [[-8.45, 2.12, 7.21], [-10.14, 1.12, 6.68], [-10.14, 4.78, 8.51], [-8.45, 3.61, 8.52], [-8.45, 2.38, 10.23], [-10.14, 1.19, 10.21], [-10.14, 0.0, 11.9], [-8.45, 3.59, 11.9], [-8.45, 2.39, 13.59], [-10.14, 1.2, 13.59], [-10.14, 0.0, 15.28], [-8.45, 3.59, 15.28], [-8.45, 2.39, 16.97], [-10.14, 1.2, 16.97], [-10.14, 4.78, 18.66], [-8.45, 3.59, 18.66], [-8.45, 2.39, 20.35], [-10.14, 1.2, 20.35], [-10.14, 0.0, 22.04], [-8.45, 3.59, 22.04], [-8.45, 2.39, 23.73], [-10.14, 1.2, 23.73], [-10.13, 0.03, 25.48], [-8.45, 3.6, 25.45], [-8.45, 2.49, 27.2], [-10.15, 1.28, 27.22], [-10.27, 0.05, 28.9], [-8.49, 3.76, 28.86], [-5.07, 2.12, 7.21], [-6.76, 1.12, 6.68], [-6.76, 4.78, 8.51], [-5.07, 3.61, 8.52], [-5.07, 2.38, 10.23], [-6.76, 1.19, 10.21], [-6.76, 0.0, 11.9], [-5.07, 3.59, 11.9], [-5.07, 2.39, 13.59], [-6.76, 1.2, 13.59], [-6.76, 0.0, 15.28], [-5.07, 3.59, 15.28], [-5.07, 2.39, 16.97], [-6.76, 1.2, 16.97], [-6.76, 4.78, 18.66], [-5.07, 3.59, 18.66], [-5.07, 2.39, 20.35], [-6.76, 1.2, 20.35], [-6.76, 0.0, 22.04], [-5.07, 3.59, 22.04], [-5.07, 2.39, 23.73], [-6.76, 1.2, 23.73], [-6.77, 0.02, 25.47], [-5.08, 3.58, 25.41], [-5.05, 2.36, 27.04], [-6.77, 1.25, 27.2], [-6.62, 0.06, 28.9], [-5.12, 3.46, 28.8], [-1.69, 2.12, 7.21], [-3.38, 1.12, 6.68], [-3.38, 4.78, 8.51], [-1.69, 3.61, 8.52], [-1.69, 2.38, 10.23], [-3.38, 1.19, 10.21], [-3.38, 0.0, 11.9], [-1.69, 3.59, 11.9], [-1.69, 2.39, 13.59], [-3.38, 1.2, 13.59], [-3.38, 0.0, 15.28], [-1.69, 3.59, 15.28], [-1.69, 2.39, 16.97], [-3.38, 1.2, 16.97], [-3.38, 4.78, 18.66], [-1.69, 3.59, 18.66], [-1.69, 2.39, 20.35], [-3.38, 1.2, 20.35], [-3.38, 0.0, 22.04], [-1.69, 3.59, 22.04], [-1.69, 2.39, 23.73], [-3.38, 1.2, 23.73], [-3.38, 4.73, 25.37], [-1.7, 3.55, 25.4], [-1.7, 2.29, 27.03], [-3.39, 1.12, 27.09], [-3.37, 4.38, 28.43], [-1.65, 3.36, 28.81], [-11.83, 2.12, 7.21], [-0.0, 1.12, 6.68], [-0.0, 4.78, 8.51], [-11.83, 3.61, 8.52], [-11.83, 2.38, 10.23], [-13.52, 1.19, 10.21], [0.0, 0.0, 11.9], [-11.83, 3.59, 11.9], [-11.83, 2.39, 13.59], [0.0, 1.2, 13.59], [0.0, 0.0, 15.28], [-11.83, 3.59, 15.28], [-11.83, 2.39, 16.97], [0.0, 1.2, 16.97], [0.0, 4.78, 18.66], [-11.83, 3.59, 18.66], [-11.83, 2.39, 20.35], [0.0, 1.2, 20.35], [0.0, 0.0, 22.04], [-11.83, 3.59, 22.04], [-11.83, 2.39, 23.73], [0.0, 1.2, 23.73], [-13.52, 4.74, 25.38], [-11.82, 3.6, 25.41], [-11.86, 2.39, 27.04], [0.0, 1.17, 27.07], [-13.51, 4.45, 28.38], [-11.8, 3.5, 28.79], [-5.42, 4.16, 45.06], [-3.17, 2.94, 45.05], [-3.9, 4.28, 45.23], [-1.65, 2.81, 45.23], [-5.55, 1.94, 44.02], [-3.3, 0.37, 44.01], [-3.85, 1.94, 43.99], [-1.6, 0.37, 43.99], [-5.54, 4.34, 42.61], [-3.28, 2.75, 42.61], [-3.84, 4.33, 42.62], [-1.59, 2.75, 42.63], [-5.54, 1.95, 41.31], [-3.29, 0.36, 41.31], [-3.84, 1.94, 41.31], [-1.59, 0.37, 41.31], [-5.54, 4.34, 39.98], [-3.29, 2.75, 39.98], [-3.84, 4.33, 39.98], [-1.59, 2.76, 39.98], [-5.54, 1.95, 38.65], [-3.29, 0.36, 38.65], [-3.84, 1.94, 38.65], [-1.59, 0.37, 38.65], [-5.54, 4.34, 37.32], [-3.29, 2.75, 37.32], [-3.84, 4.33, 37.32], [-1.59, 2.76, 37.31], [-5.54, 1.95, 35.98], [-3.29, 0.36, 35.98], [-3.84, 1.94, 35.98], [-1.59, 0.37, 35.98], [-5.54, 4.33, 34.65], [-3.28, 2.74, 34.67], [-3.86, 4.32, 34.67], [-1.59, 2.76, 34.67], [-5.52, 1.94, 33.3], [-3.28, 0.35, 33.37], [-3.85, 1.92, 33.37], [-1.59, 0.37, 33.37], [-5.49, 4.24, 32.03], [-3.28, 2.71, 31.98], [-3.88, 4.27, 32.01], [-1.61, 2.79, 32.03], [-5.42, 1.99, 30.6], [-3.19, 0.47, 30.94], [-3.9, 1.79, 30.84], [-1.67, 0.45, 30.82], [-9.93, 4.16, 45.06], [-7.68, 2.94, 45.05], [-8.41, 4.28, 45.23], [-6.16, 2.81, 45.23], [-10.05, 1.94, 44.02], [-7.8, 0.37, 44.01], [-8.36, 1.94, 43.99], [-6.1, 0.37, 43.99], [-10.05, 4.34, 42.61], [-7.79, 2.75, 42.61], [-8.35, 4.33, 42.62], [-6.1, 2.75, 42.63], [-10.05, 1.95, 41.31], [-7.79, 0.36, 41.31], [-8.35, 1.94, 41.31], [-6.1, 0.37, 41.31], [-10.05, 4.34, 39.98], [-7.79, 2.75, 39.98], [-8.35, 4.33, 39.98], [-6.1, 2.76, 39.98], [-10.05, 1.95, 38.65], [-7.79, 0.36, 38.65], [-8.35, 1.94, 38.65], [-6.1, 0.37, 38.65], [-10.05, 4.34, 37.32], [-7.79, 2.75, 37.32], [-8.35, 4.33, 37.32], [-6.1, 2.76, 37.31], [-10.05, 1.95, 35.98], [-7.79, 0.36, 35.98], [-8.35, 1.94, 35.98], [-6.1, 0.37, 35.98], [-10.05, 4.34, 34.64], [-7.79, 2.74, 34.66], [-8.35, 4.33, 34.66], [-6.1, 2.75, 34.64], [-10.04, 1.96, 33.32], [-7.81, 0.35, 33.34], [-8.35, 1.93, 33.38], [-6.1, 0.35, 33.26], [-10.02, 4.31, 31.95], [-7.8, 2.71, 31.98], [-8.35, 4.28, 32.01], [-6.11, 2.76, 31.93], [-9.97, 1.93, 30.77], [-7.82, 0.43, 30.8], [-8.47, 1.78, 30.9], [-6.3, 0.59, 30.32], [-0.92, 4.16, 45.06], [-12.18, 2.94, 45.05], [-12.92, 4.28, 45.23], [-10.66, 2.81, 45.23], [-1.04, 1.94, 44.02], [-12.31, 0.37, 44.01], [-12.86, 1.94, 43.99], [-10.61, 0.37, 43.99], [-1.03, 4.34, 42.61], [-12.3, 2.75, 42.61], [-12.86, 4.33, 42.62], [-10.6, 2.75, 42.63], [-1.03, 1.95, 41.31], [-12.3, 0.36, 41.31], [-12.86, 1.94, 41.31], [-10.61, 0.37, 41.31], [-1.03, 4.34, 39.98], [-12.3, 2.75, 39.98], [-12.86, 4.33, 39.98], [-10.61, 2.76, 39.98], [-1.03, 1.95, 38.65], [-12.3, 0.36, 38.65], [-12.86, 1.94, 38.65], [-10.61, 0.37, 38.65], [-1.03, 4.34, 37.32], [-12.3, 2.75, 37.32], [-12.86, 4.33, 37.32], [-10.61, 2.76, 37.31], [-1.03, 1.95, 35.98], [-12.3, 0.36, 35.98], [-12.86, 1.94, 35.98], [-10.61, 0.37, 35.98], [-1.03, 4.34, 34.66], [-12.31, 2.75, 34.65], [-12.85, 4.33, 34.65], [-10.6, 2.76, 34.64], [-1.04, 1.96, 33.34], [-12.32, 0.36, 33.32], [-12.85, 1.94, 33.35], [-10.6, 0.37, 33.25], [-1.05, 4.35, 31.98], [-12.35, 2.74, 31.94], [-12.85, 4.31, 31.96], [-10.63, 2.79, 31.95], [-1.03, 1.89, 30.77], [-12.3, 0.48, 30.77], [-12.99, 1.83, 30.8], [-10.64, 0.51, 30.43]], "largest_force_eV_per_A": 0.046}, "run_times": ["structure search with the learned potential PET-MAD and D3 (256 atoms): 647 s on 16 vCPUs (AMD EPYC).", "r²SCAN+rVV10 potentials and edges of a bulk crystal in our DFT code, 2 runs (2 to 4 atoms): 3 to 4 s each on 16 vCPUs (AMD EPYC).", "HSE06 band edges of a bulk crystal in our DFT code, 2 runs (2 to 4 atoms): 4 to 8 s each on 16 vCPUs (AMD EPYC, Intel Xeon).", "r²SCAN+rVV10 relaxation of a slab in our DFT code, 3 runs (112 to 256 atoms): 110 to 1,154 s each on 16 vCPUs (Intel Xeon).", "r²SCAN+rVV10 single point of a slab in our DFT code, 3 runs (112 to 256 atoms): 93 to 284 s each on 16 vCPUs (Intel Xeon)."]}